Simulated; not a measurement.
{"formula": "RaCrN2", "space_group": "Cmce", "property": "orbital make-up of the electronic states", "method": {"name": "r²SCAN, with Löwdin's projections of the states", "program": "our DFT code", "known_error": "In our tests on 61 crystals, our DFT code and VASP agreed within 0.05 eV on a centre and 1 point on a share nine times in ten, but another choice of orbitals often changes a share by 10 to 60% of itself, and typically moves a centre by 0.1 eV, or by 0.3 for an early metal's d and 0.7 for a metal's p."}, "notes": ["Our DFT code projects the states on free atoms' orbitals, made orthogonal by Löwdin's method, and our own script averages over energy, so counts and shares are approximate.", "A shell's centre is the mean energy of the middle 80% of its filled states, over all its element's atoms, and its marks are the means around their 10% and 90% points. Its count includes its share of the bonds, so a formally empty shell has one too.", "What a shell has below the lowest energy that is counted, as in the 2s bands of N, O and F, is left out, so its count can be short.", "Energies are from the Fermi level, and states are counted down to −12 eV. A shell may have gaps between its marks, so its centre is a mean and needn't be a level. Weight in a distant band can pull a mark far out, and the centre too.", "Densities of states are of both spins, and are converged to about 5%, except beside narrow peaks and in dips. Those at the Fermi level are averaged over about 0.1 eV, so beside a steep edge they take in its tail.", "The rest of the states lies in shells that aren't named, such as most elements' outer s, or in no orbital, as between the atoms. Most metals' empty p shells aren't projected on, so their neighbours' counts and shares take in part of that weight.", "The empty d shell of Ra is projected on for the shares, and not for the counts.", "The d shell of Ra is wide enough to take in part of the neighbours' states, so its weight at the Fermi level can be too high.", "The values leave out spin–orbit coupling.", "The remaining notes are on the crystal's structure and ground state.", "Nearly all the compounds of Ra from which the hull is built are copies of like elements' compounds, so a missing competing phase is likelier than usual.", "r²SCAN can give a metal moments that are too large, or that the real one lacks, and can choose the wrong order."], "caution": "The crystal's structure or ground state is in some doubt; see the notes after the results.", "structure": {"cell": {"a": 5.883, "b": 11.713, "c": 7.974}, "sites": [["Ra", "8f", 0, 0.1601, 0.0666], ["Cr", "8f", 0, 0.0494, 0.6373], ["N", "8e", 0.25, 0.4093, 0.25], ["N", "8f", 0, 0.1058, 0.4188]], "relaxed_in": "r²SCAN", "starting_structure": "a guess, made by putting other elements into another crystal's structure, with its cell estimated from like compounds, by learned potentials and a fit to DFT's volumes"}, "values": {"filled_shells": {"Cr 3d": {"electrons_per_atom": 4.4, "centre_eV": -3.58, "lower_mark_eV": -5.6, "upper_mark_eV": -0.6}, "N 2p": {"electrons_per_atom": 4.2, "centre_eV": -4.2, "lower_mark_eV": -5.6, "upper_mark_eV": -2.4}}, "states_at_the_fermi_level_per_eV_per_atom": 0.17, "mean_states_per_eV_per_atom_in_ranges_from_the_fermi_level": {"−1.5 to 0 eV": 0.33, "−0.3 to 0 eV": 0.21, "0 to 0.3 eV": 0.17, "0 to 1.5 eV": 0.47}, "shares_at_the_fermi_level_percent": {"Cr 3d": 65, "N 2p": 21, "Ra 6d": 8, "the rest": 6}, "states_at_the_fermi_level_per_eV_per_atom_of_its_element": {"Ra 6d": 0.053, "Cr 3d": 0.43, "N 2p": 0.07}}, "ground_state": {"method": "r²SCAN", "program": "our DFT code", "energy_above_hull_meV_per_atom": 12, "magnetic_order": "antiferromagnetic"}, "notes_on_the_results": {"notes": ["Within 1.5 eV of the Fermi level the density of states, per eV and atom and averaged over about 0.1 eV, is highest (0.82) at +1.05 eV. Unaveraged, it is under 0.002, as in a gap or a very light band, from about −1.96 to −1.26 eV.", "The remaining notes are on the crystal's structure and ground state.", "The ground state's bands, in r²SCAN, touch or overlap only slightly, and that functional can close a real gap."]}, "run_times": {"this_property": ["Our DFT code, r²SCAN single point with density of states, 2 runs (32 atoms, 90 k-points, 594-point k-mesh for the density of states, spin-polarised): 7.2 to 7.5 min each on 16 vCPUs (Intel Xeon).", "Of these, the runs added for the analysis of the shells (methods run: r²SCAN) used 1.9 vCPU-hours.", "Of these, the runs added for the analysis of the Fermi level (methods run: r²SCAN) used 2.0 vCPU-hours.", "A calculation may also rest on runs that weren't added for it."]}}